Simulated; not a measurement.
{"reaction": "Cu(Me-amd) + AlH3 → CuH + AlH2(Me-amd)", "what": "Exchange of ligands in the gas: Me-amd on Cu changes places with H on the Al of AlH3.", "abbreviations": {"Me-amd": "N,N'-dimethylacetamidinate, C4H9N2"}, "about": "One reaction of two uncharged molecules in the gas. The first is a precursor for atomic layer or chemical vapour deposition, a fragment of one or the product of its earlier exchanges, and the other a co-reactant, etchant, by-product or radical that it may meet. Such reactions run where doses overlap, and are only analogues of those on a surface. The reaction was listed by rule, so the same pair may react faster in another way, and its molecules may never have been made. Each is taken as a monomer, though some, such as BH3 and many of Al's, dimerise. Formulas show which atoms are joined, and no multiple bonds.", "method": {"program": "PySCF 2.15.1, in Gaussian basis sets with density fitting. Elements beyond Kr have scalar-relativistic core potentials, and lighter ones no relativity.", "search": "The learned potential OrbMol-v2 searched each molecule's shapes, conformers and spins. It sought the path from random guesses with the bonds half made, and by drawing the free molecules together, and followed each saddle down on both sides. Isomers of one complex are taken to interconvert freely.", "structures": "The lowest few forms of each molecule and the lowest path's saddles were relaxed in ωB97X-D3(BJ), in def2-TZVP with def2-SVP on C and H. So were that path's intermediates, and the reactants' complex and the deepest one where the potential binds them by over 34 kJ/mol, in one whole spin. That functional also gave the harmonic vibrations (by finite differences), the dipoles, the Mayer bond orders and the Hirshfeld charges, whose free atoms are spherical, spin-restricted Hartree–Fock ones.", "energies": "Single points on those structures in def2-TZVPD, with no counterpoise correction. ωB97M-V is the main method, and each molecule has the spin that is lowest in it. Open shells are unrestricted, and so is a singlet saddle, pair's complex or molecule with a partly filled d shell, where ωB97X-D3(BJ) finds that lower. Those states were tested for stability only in that functional, from which the others start. The d⁰ molecules of Cr, Ru and Os were tested too, unless a doubt says otherwise, but are taken as open shells only where all four functionals prefer that by 8 kJ/mol or more, since exact exchange favours it. Other singlet molecules are restricted and untested. r²SCAN has no exact exchange, and usually puts barriers too low. Spin–orbit coupling is left out, but for the levels of free O, OH and halogen atoms, which are from separate first-order PBE0 runs in our DFT code.", "CCSD(T)": "On restricted Hartree–Fock orbitals with a frozen core, in def2-TZVPP, plus MP2's change on going to def2-QZVPP. It isn't extrapolated to a complete basis. Transition metals' outer s and p shells, and the d shells of Ga to Br and In to I, are correlated in these valence bases with no counterpoise correction, which overbinds their saddles and complexes (by up to 26 kJ/mol, or 39%, in a few tests in MP2).", "thermal_terms": "Ideal gases at 1 bar, of rigid rotors with unscaled harmonic vibrations, each in one conformer. The entropy of modes under about 100 cm⁻¹ is damped by Grimme's formula. All the methods share these terms.", "rates": "Transition-state theory from the free reactants over each saddle, with Eckart's tunnelling. That is in series with their meeting, as hard spheres 5 Å across, and with the products' parting, by detailed balance with such a meeting (or for a single product, with its falling apart at kT/h). They're forward rates, in the limit of high pressure, with any complex in a steady state. An error of 10 kJ/mol changes one eightfold at 300 °C. The shared entropies' error can be tenfold too, and isn't in the spread."}, "known_errors": ["Against measurements on small molecules, ωB97M-V missed three of our five marks. Its reaction enthalpies are off by 7 kJ/mol on average (8%) in 27 cases with no transition metal, which passed, and by 20 (24%) in 14 with one, which missed. Its 16 rates of abstraction are off threefold on average, which passed. Its 12 other rates are off twentyfold, and their changes between like cases by 106%, which missed. The worst are its only two of transition metals: Ti(NMe2)4 with NH3 is ten million times too slow, for no known reason, and Fe(CO)4 with H2, which changes spin, 20,000 times too fast. Its 20 activation energies are off by 7 kJ/mol (42%), which missed. In that order CCSD(T), which lacks that Ti case, is off by 6%, 16%, elevenfold, eightfold and 21%. Four more cases have no calculated rate. Nearly all the rates are of silanes and germanes, and none is of Mo, W, Ru, Rh or Ir, nor of an exchange between centres, a silylation, an addition to an oxo or a transfer of O.", "In 47 random cases with a rate, most of them small, a separate search from other random starts gave one over ten times higher in 1 (2%), by 300,000 times, and over ten times lower in 2.", "DFT refines only the potential's lowest saddle for a stage, unless that fails. "], "molecules": {"Cu(Me-amd)": {"spin": "singlet", "reacting_bonds": ["Cu–N 2.03 Å, order 0.47; summed over that group's 2 donor atoms, 0.94"], "charges_e": ["Cu +0.38"], "dipole_D": 0.59, "symmetry_number": 1}, "AlH3": {"spin": "singlet", "reacting_bonds": ["Al–H 1.59 Å, order 0.95"], "charges_e": ["Al +0.49"], "dipole_D": 0.0, "symmetry_number": 6}, "CuH": {"spin": "singlet", "reacting_bonds": ["Cu–H 1.49 Å, order 1.02"], "charges_e": ["Cu +0.20"], "dipole_D": 3.02, "symmetry_number": 1}, "AlH2(Me-amd)": {"spin": "singlet", "reacting_bonds": ["Al–N 1.93 Å, order 0.66; summed over that group's 2 donor atoms, 1.31"], "charges_e": ["Al +0.39"], "dipole_D": 4.77, "symmetry_number": 2}}, "reaction_enthalpy_at_298_K_kJ_mol": {"ωB97M-V": -151.7, "PW6B95-D3(BJ)": -154.7, "PBE0-D3(BJ)": -156.5, "r²SCAN-D4": -159.1, "CCSD(T)": -138.8, "range": "20.3 kJ/mol, 13% of their mean size", "signs": "agree"}, "of_which_zero_point_kJ_mol": 3.1, "reaction_entropy_at_298_K_J_mol_K": -14.6, "ωB97M-V_reaction_free_energy_at_1_bar_kJ_mol": {"100 °C": -146.0, "200 °C": -144.3, "300 °C": -142.6, "400 °C": -140.9}, "paths": [{"whole_spin": "singlet", "tries": 64, "path": "The lowest found. A lower one may exist.", "stages": [{"no_barrier": "On the potential the free reactants can fall together into an intermediate with both the old and the new bonds with no barrier. ωB97X-D3(BJ) single points at 16 places on that approach, from +2 to -311 kJ/mol over those molecules in their lowest spins, show none over 4 kJ/mol, though one between two of them wouldn't show, and that functional and basis tend to bind more than ωB97M-V does."}, {"imaginary_mode_cm-1": "143i", "enthalpy_over_the_free_reactants_at_298_K_kJ_mol": {"ωB97M-V": -222.2, "PW6B95-D3(BJ)": -225.5, "PBE0-D3(BJ)": -232.7, "r²SCAN-D4": -262.5, "CCSD(T)": -233.2, "range": "40.3 kJ/mol, 17% of their mean size", "signs": "agree"}, "of_which_zero_point_kJ_mol": 11.7, "entropy_at_298_K_J_mol_K": -164.8, "parting": ["Cu–N 1.94 Å, order 0.39", "Al–H 3.44 Å, order 0.00"], "forming": ["Cu–H 1.50 Å, order 0.94", "Al–N 1.92 Å, order 0.71; summed over that group's 2 donor atoms, 1.00"], "other_bonds_between_the_two": ["Cu–Al 2.52 Å, order 0.28"], "charge_on_the_first_reactants_atoms_e": 0.25, "structure_Å": "Cu 0.00 0.00 0.00; C -2.31 -1.48 -0.65; H -1.77 -2.06 0.11; H -2.71 -2.19 -1.40; H -3.16 -0.98 -0.15; N -1.39 -0.52 -1.25; C -1.77 0.17 -2.34; C -3.21 0.33 -2.72; H -3.35 1.16 -3.42; H -3.84 0.50 -1.83; H -3.56 -0.59 -3.21; N -0.76 0.59 -3.07; C -0.88 1.48 -4.21; H 0.12 1.75 -4.56; H -1.42 1.02 -5.05; H -1.40 2.42 -3.94; Al 0.63 -0.54 -2.38; H 1.15 0.32 0.91; H 2.03 0.19 -2.37; H 0.49 -2.05 -2.86"}], "lowest_complexes_found": [{"what": "an intermediate with both the old and the new bonds", "enthalpy_over_the_free_reactants_at_298_K_kJ_mol": {"ωB97M-V": -283.4, "PW6B95-D3(BJ)": -284.2, "PBE0-D3(BJ)": -293.0, "r²SCAN-D4": -311.0, "range": "27.6 kJ/mol, 9% of their mean size", "signs": "agree"}, "entropy_at_298_K_J_mol_K": -170.6, "parting": ["Cu–N 1.90 Å, order 0.59", "Al–H 1.84 Å, order 0.39"], "forming": ["Cu–H 1.55 Å, order 0.55", "Al–N 1.94 Å, order 0.68"], "other_bonds_between_the_two": ["Cu–Al 2.44 Å, order 0.43"], "charge_on_the_first_reactants_atoms_e": 0.26}]}], "rates": {"°C": [100, 200, 300, 400], "log10_rate_constant_cm3_per_molecule_and_s": {"ωB97M-V": [-9.4, -9.3, -9.3, -9.2], "PW6B95-D3(BJ)": [-9.4, -9.3, -9.3, -9.2], "PBE0-D3(BJ)": [-9.4, -9.3, -9.3, -9.2], "r²SCAN-D4": [-9.4, -9.3, -9.3, -9.2], "CCSD(T)": [-9.4, -9.3, -9.3, -9.2], "range": [0.0, 0.0, 0.0, 0.0]}, "ωB97M-V_log10_chance_per_collision": [0.0, 0.0, 0.0, 0.0], "ωB97M-V_limited_at_300_°C_by": "the reactants' meeting, so this is only a ceiling, and the need to line up can make the real rate far lower", "ωB97M-V_tunnelling_factor_at_the_highest_saddle": [1.0, 1.0, 1.0, 1.0]}, "doubts": ["Some of these results are doubtful; see the notes after them."], "notes_on_the_results": {"doubts": ["Its highest saddle lies below the free reactants in electronic energy, where transition-state theory overstates the rate.", "At 100 °C and 1 bar a complex's free energy in ωB97M-V is 74 kJ/mol under both the free reactants' and the products'. So once collisions have cooled it the pair can be held there, and the products may come far more slowly than this rate, which counts only free reactants."]}, "run_times": ["search over shapes, conformers and spins, with the learned potential OrbMol-v2, 4 runs (2 to 18 atoms): 10 to 63 s each on 4 vCPUs (AMD EPYC, Intel Xeon).", "ωB97X-D3(BJ) relaxations and vibrations, and single points in four functionals, in PySCF, 2 runs (16 to 18 atoms): 663 to 1,085 s each on 8 vCPUs (AMD EPYC).", "ωB97X-D3(BJ) relaxations and vibrations, and single points in four functionals, in PySCF (4 atoms): 15 s on 4 vCPUs (AMD EPYC).", "ωB97X-D3(BJ) relaxations and vibrations, and single points in four functionals, in PySCF (2 atoms): 14 s on 16 vCPUs (AMD EPYC).", "search for a reaction's path, with the learned potential OrbMol-v2 (20 atoms): 318 s on 16 vCPUs (Intel Xeon).", "ωB97X-D3(BJ) single points along a path, in PySCF (20 atoms): 796 s on 8 vCPUs (Intel Xeon).", "ωB97X-D3(BJ) saddle search and vibrations, and single points in four functionals, in PySCF (20 atoms): 2,030 s on 8 vCPUs (Intel Xeon).", "ωB97X-D3(BJ) relaxation of a complex, its vibrations, and single points in four functionals, in PySCF (20 atoms): 1,550 s on 8 vCPUs (AMD EPYC).", "CCSD(T) in a triple-zeta basis, and MP2 in that and a quadruple-zeta one, in PySCF, 2 runs (16 to 20 atoms): 3,527 to 7,201 s each on 32 vCPUs (AMD EPYC, Intel Xeon).", "CCSD(T) in a triple-zeta basis, and MP2 in that and a quadruple-zeta one, in PySCF, 2 runs (2 to 4 atoms): 7 to 11 s each on 4 vCPUs (AMD EPYC).", "CCSD(T) in a triple-zeta basis, and MP2 in that and a quadruple-zeta one, in PySCF (18 atoms): 1,160 s on 16 vCPUs (AMD EPYC)."]}